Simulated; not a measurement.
{"series": "Pairs of C on a site of O with a defect between the sites in α-Al2O3, at the charge -1", "what_changes": "the partner", "about": "These values are gathered from the members' own records, and the series may have further members that aren't given here. A pair of members is compared in the methods that have both. The methods disagree on it if two put it in opposite orders, each by more than any stated margin, and it's otherwise too close to tell if one is within that margin. Signs are counted likewise. A percentage is null where the mean size is within the margin. Agreement between methods doesn't show that they're right.", "quantities": [{"quantity": "the relaxation volume with the Fermi level tied to the valence band's edge, in Å³", "methods_and_checks": ["Plane-wave PAW DFT, from supercells' stresses, with each method on its own lattice. Against measurements, and as a share of their mean size, HSE06 missed the volumes of 12 dopants in Si, Ge, GaAs and diamond by 20% on average, the pressure shifts of 16 levels in Si, Ge, GaAs and InP by 19%, and the traceless dipoles of 6 defects in Si and diamond by 26%, with every clear sign right. Most of those levels' shifts are largely the band's own. No other host was checked, and so no oxide or nitride."], "members": [{"member": "an interstitial Cu", "HSE06": 18.3, "DD-r²SCAN": 17.8, "r²SCAN": 18.4}, {"member": "an interstitial H", "HSE06": 8.1, "DD-r²SCAN": 8.0, "r²SCAN": 8.1}], "agreement": {"margin": 0.7, "all methods": {"on_each_member's_sign": {"agree": 2, "disagree": 0}, "on_each_pair's_order": {"agree": 1, "disagree": 0}}, "DD-r²SCAN against HSE06": {"on_each_member's_sign": {"agree": 2, "disagree": 0}, "on_each_pair's_order": {"agree": 1, "disagree": 0}, "mean_difference": -0.3, "mean_absolute_difference_as_percent_of_the_mean_size": 2.3, "mean_absolute_difference_in_changes_between_members_as_percent_of_their_mean_size": 3.9}, "r²SCAN against HSE06": {"on_each_member's_sign": {"agree": 2, "disagree": 0}, "on_each_pair's_order": {"agree": 1, "disagree": 0}, "mean_difference": 0.05, "mean_absolute_difference_as_percent_of_the_mean_size": 0.4, "mean_absolute_difference_in_changes_between_members_as_percent_of_their_mean_size": 1.0}}}]}